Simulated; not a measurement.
{"formula": "Ba2SrAs2", "space_group": "P-3m1", "property": "band gap", "method": {"name": "HSE06, without phonons or spin–orbit coupling, but for the values that name the coupling", "program": "dft", "known_error": "In our tests on 27 semiconductors to which it gave under 1 eV, HSE06 missed the measured gap by 0.2 eV on average."}, "structure": {"cell": {"a": 5.439, "c": 7.017}, "sites": [["Ba", "2d", "1/3", "2/3", 0.3041], ["Sr", "1a", 0, 0, 0], ["As", "2d", "1/3", "2/3", 0.7946]], "relaxed_in": "r²SCAN+rVV10", "starting_structure": "a guess, made by putting other elements into another crystal's structure, and relaxing or resizing it with learned potentials"}, "values": {"band_gap_eV": 0.9, "gap_type": "indirect", "valence_top_at": "Γ", "conduction_bottom_at": "K", "least_direct_gap_eV": 1.21, "least_direct_gap_at": "Γ", "band_gap_with_spin_orbit_eV": 0.9}, "ground_state": {"method": "r²SCAN+rVV10", "program": "dft", "energy_above_hull_meV_per_atom": 62, "band_gap_eV": 0.61, "magnetic_order": "none"}, "notes_on_the_results": {"notes": ["Spin–orbit coupling doesn't change the gap in r²SCAN on this structure, and so is taken not to change HSE06's."]}, "run_times": {"this_property": ["HSE06 single point with band energies (5 atoms, 100 k-points, bands at 2 k-points): 10 s on 16 vCPUs (AMD EPYC).", "r²SCAN single point, 2 runs (5 atoms): 3 s (72 k-points) and 4 s (288 k-points) on 4 vCPUs (AMD EPYC).", "r²SCAN single point with band energies, 3 runs (5 atoms, 144 k-points): from 4 s (bands at 17 k-points) to 7 s (bands at 105 k-points) on 4 vCPUs (AMD EPYC), summing to 16 s.", "r²SCAN+SOC single point with band energies (5 atoms, 100 k-points, with a search for the band edges over many further k-points): 6 s on 16 vCPUs (Intel Xeon).", "Together these used 5.8 vCPU-minutes.", "Of these, the runs added for a study of the band edges with spin–orbit coupling (methods run: r²SCAN, r²SCAN+SOC) used 3.1 vCPU-minutes.", "A calculation may also rest on runs that weren't added for it."]}}